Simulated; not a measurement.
{"series": "Diffusion of Mo in place of Ni, with one Ni vacancy, along grain boundaries of NiAl (CsCl type)", "what_changes": "the boundary", "about": "These values are gathered from the members' own records, and the series may have further members that aren't given here. A pair of members is compared in the methods that have both. The methods disagree on it if two put it in opposite orders, each by more than any stated margin, and it's otherwise too close to tell if one is within that margin. Signs are counted likewise. A percentage is null where the mean size is within the margin. Agreement between methods doesn't show that they're right.", "quantities": [{"quantity": "migration barrier in the easiest direction, in eV", "methods_and_checks": ["r²SCAN forms and saddles in the DFT code, from a learned potential's search, with the other methods as single points on those structures, scaled to their own lattices. They're at 0 K, with one defect in a small periodic cell. Each migration barrier counts from the lowest state in its own cell, so a boundary that binds the mover can have a higher one than the crystal and still carry more. A migration barrier leaves out the cost of forming the defect. Antisites weren't sought beside a guest, while one of the host's own defects stands for any small group that was found with that atom less or more. Too few measurements could be compared to pass or fail our migration barriers in conducting compounds. The mean error of r²SCAN was 1.56 eV for 3 loosely measured activation energies of guests in films of TiN (205% of their size, with all of ours too high). Such measurements disagree widely, and a film may have open gaps between its grains."], "members": [{"member": "Σ3 (112)[1-10] symmetric tilt boundary", "note": "For Mo in place of Ni, with one Ni vacancy, at the boundary: in this narrow cell it can travel through its periodic image, by a closed row of displaced atoms or by leaving a part of itself behind, which is no lone defect's route. Such forms, and the hops whose proposed paths do so, were set aside. ", "r²SCAN": 2.82, "PBEsol": 2.69, "RPBE": 2.45}, {"member": "Σ3 (111)[1-10] symmetric tilt boundary", "note": "At the boundary a lone Ni vacancy's lowest route passes through antisites in r²SCAN. Those weren't sought systematically beside the guest, so the guest's barrier may be too high, and its values don't compare with that vacancy's.", "r²SCAN": 2.85, "PBEsol": 2.82, "RPBE": 2.67}, {"member": "Σ5 (310)[001] symmetric tilt boundary", "note": "At the boundary a lone Ni vacancy's lowest route passes through antisites in r²SCAN. Those weren't sought systematically beside the guest, so the guest's barrier may be too high, and its values don't compare with that vacancy's.", "r²SCAN": 2.34, "PBEsol": 2.26, "RPBE": 2.12}], "agreement": {"margin": 0.05, "all methods": {"on_each_member's_sign": {"agree": 3, "disagree": 0}, "on_each_pair's_order": {"agree": 2, "disagree": 0, "too_close_to_tell": 1}}, "PBEsol against r²SCAN": {"on_each_member's_sign": {"agree": 3, "disagree": 0}, "on_each_pair's_order": {"agree": 2, "disagree": 0, "too_close_to_tell": 1}, "mean_difference": -0.08, "mean_absolute_difference_as_percent_of_the_mean_size": 3.0, "mean_absolute_difference_in_changes_between_members_as_percent_of_their_mean_size": 19.6}, "RPBE against r²SCAN": {"on_each_member's_sign": {"agree": 3, "disagree": 0}, "on_each_pair's_order": {"agree": 2, "disagree": 0, "too_close_to_tell": 1}, "mean_difference": -0.257, "mean_absolute_difference_as_percent_of_the_mean_size": 9.6, "mean_absolute_difference_in_changes_between_members_as_percent_of_their_mean_size": 37.3}}}, {"quantity": "segregation energy of the lowest state, in eV (negative where it's bound)", "methods_and_checks": ["r²SCAN forms and saddles in the DFT code, from a learned potential's search, with the other methods as single points on those structures, scaled to their own lattices. They're at 0 K, with one defect in a small periodic cell. Each migration barrier counts from the lowest state in its own cell, so a boundary that binds the mover can have a higher one than the crystal and still carry more. A migration barrier leaves out the cost of forming the defect. Antisites weren't sought beside a guest, while one of the host's own defects stands for any small group that was found with that atom less or more. Too few measurements could be compared to pass or fail our migration barriers in conducting compounds. The mean error of r²SCAN was 1.56 eV for 3 loosely measured activation energies of guests in films of TiN (205% of their size, with all of ours too high). Such measurements disagree widely, and a film may have open gaps between its grains. The perfect crystal's energy, from which a segregation energy counts, is corrected to a cell of 432 sites, by r²SCAN's change there, in every method. "], "members": [{"member": "Σ3 (112)[1-10] symmetric tilt boundary", "note": "For Mo in place of Ni, with one Ni vacancy, at the boundary: in this narrow cell it can travel through its periodic image, by a closed row of displaced atoms or by leaving a part of itself behind, which is no lone defect's route. Such forms, and the hops whose proposed paths do so, were set aside. ", "r²SCAN": -0.35, "PBEsol": -0.37, "RPBE": -0.31}, {"member": "Σ3 (111)[1-10] symmetric tilt boundary", "note": "At the boundary a lone Ni vacancy's lowest route passes through antisites in r²SCAN. Those weren't sought systematically beside the guest, so the guest's barrier may be too high, and its values don't compare with that vacancy's.", "r²SCAN": -0.6, "PBEsol": -0.57, "RPBE": -0.5}, {"member": "Σ5 (310)[001] symmetric tilt boundary", "note": "At the boundary a lone Ni vacancy's lowest route passes through antisites in r²SCAN. Those weren't sought systematically beside the guest, so the guest's barrier may be too high, and its values don't compare with that vacancy's.", "r²SCAN": -1.14, "PBEsol": -1.06, "RPBE": -0.91}], "agreement": {"margin": 0.05, "all methods": {"on_each_member's_sign": {"agree": 3, "disagree": 0}, "on_each_pair's_order": {"agree": 3, "disagree": 0}}, "PBEsol against r²SCAN": {"on_each_member's_sign": {"agree": 3, "disagree": 0}, "on_each_pair's_order": {"agree": 3, "disagree": 0}, "mean_difference": 0.03, "mean_absolute_difference_as_percent_of_the_mean_size": 6.2, "mean_absolute_difference_in_changes_between_members_as_percent_of_their_mean_size": 12.7}, "RPBE against r²SCAN": {"on_each_member's_sign": {"agree": 3, "disagree": 0}, "on_each_pair's_order": {"agree": 3, "disagree": 0}, "mean_difference": 0.123, "mean_absolute_difference_as_percent_of_the_mean_size": 17.7, "mean_absolute_difference_in_changes_between_members_as_percent_of_their_mean_size": 24.1}}}, {"quantity": "migration barrier in the easiest direction less the perfect crystal's, in eV", "methods_and_checks": ["r²SCAN forms and saddles in the DFT code, from a learned potential's search, with the other methods as single points on those structures, scaled to their own lattices. They're at 0 K, with one defect in a small periodic cell. Each migration barrier counts from the lowest state in its own cell, so a boundary that binds the mover can have a higher one than the crystal and still carry more. A migration barrier leaves out the cost of forming the defect. Antisites weren't sought beside a guest, while one of the host's own defects stands for any small group that was found with that atom less or more. Too few measurements could be compared to pass or fail our migration barriers in conducting compounds. The mean error of r²SCAN was 1.56 eV for 3 loosely measured activation energies of guests in films of TiN (205% of their size, with all of ours too high). Such measurements disagree widely, and a film may have open gaps between its grains."], "members": [{"member": "Σ3 (112)[1-10] symmetric tilt boundary", "note": "For Mo in place of Ni, with one Ni vacancy, at the boundary: in this narrow cell it can travel through its periodic image, by a closed row of displaced atoms or by leaving a part of itself behind, which is no lone defect's route. Such forms, and the hops whose proposed paths do so, were set aside. ", "r²SCAN": 0.06, "PBEsol": 0.07, "RPBE": 0.1}, {"member": "Σ3 (111)[1-10] symmetric tilt boundary", "note": "At the boundary a lone Ni vacancy's lowest route passes through antisites in r²SCAN. Those weren't sought systematically beside the guest, so the guest's barrier may be too high, and its values don't compare with that vacancy's.", "r²SCAN": 0.1, "PBEsol": 0.21, "RPBE": 0.32}, {"member": "Σ5 (310)[001] symmetric tilt boundary", "note": "At the boundary a lone Ni vacancy's lowest route passes through antisites in r²SCAN. Those weren't sought systematically beside the guest, so the guest's barrier may be too high, and its values don't compare with that vacancy's.", "r²SCAN": -0.42, "PBEsol": -0.36, "RPBE": -0.23}], "agreement": {"margin": 0.05, "all methods": {"on_each_member's_sign": {"agree": 3, "disagree": 0}, "on_each_pair's_order": {"agree": 2, "disagree": 0, "too_close_to_tell": 1}}, "PBEsol against r²SCAN": {"on_each_member's_sign": {"agree": 3, "disagree": 0}, "on_each_pair's_order": {"agree": 2, "disagree": 0, "too_close_to_tell": 1}, "mean_difference": 0.06, "mean_absolute_difference_as_percent_of_the_mean_size": 31.0, "mean_absolute_difference_in_changes_between_members_as_percent_of_their_mean_size": 19.2}, "RPBE against r²SCAN": {"on_each_member's_sign": {"agree": 3, "disagree": 0}, "on_each_pair's_order": {"agree": 2, "disagree": 0, "too_close_to_tell": 1}, "mean_difference": 0.15, "mean_absolute_difference_as_percent_of_the_mean_size": 77.6, "mean_absolute_difference_in_changes_between_members_as_percent_of_their_mean_size": 34.6}}}, {"quantity": "activation energy of that mover's dilute flux in the easiest direction less the perfect crystal's, in eV (with the segregation energy counted)", "methods_and_checks": ["r²SCAN forms and saddles in the DFT code, from a learned potential's search, with the other methods as single points on those structures, scaled to their own lattices. They're at 0 K, with one defect in a small periodic cell. Each migration barrier counts from the lowest state in its own cell, so a boundary that binds the mover can have a higher one than the crystal and still carry more. A migration barrier leaves out the cost of forming the defect. Antisites weren't sought beside a guest, while one of the host's own defects stands for any small group that was found with that atom less or more. Too few measurements could be compared to pass or fail our migration barriers in conducting compounds. The mean error of r²SCAN was 1.56 eV for 3 loosely measured activation energies of guests in films of TiN (205% of their size, with all of ours too high). Such measurements disagree widely, and a film may have open gaps between its grains. The perfect crystal's energy, from which a segregation energy counts, is corrected to a cell of 432 sites, by r²SCAN's change there, in every method. "], "members": [{"member": "Σ3 (112)[1-10] symmetric tilt boundary", "note": "For Mo in place of Ni, with one Ni vacancy, at the boundary: in this narrow cell it can travel through its periodic image, by a closed row of displaced atoms or by leaving a part of itself behind, which is no lone defect's route. Such forms, and the hops whose proposed paths do so, were set aside. ", "r²SCAN": -0.28, "PBEsol": -0.29, "RPBE": -0.21}, {"member": "Σ3 (111)[1-10] symmetric tilt boundary", "note": "At the boundary a lone Ni vacancy's lowest route passes through antisites in r²SCAN. Those weren't sought systematically beside the guest, so the guest's barrier may be too high, and its values don't compare with that vacancy's.", "r²SCAN": -0.5, "PBEsol": -0.36, "RPBE": -0.18}, {"member": "Σ5 (310)[001] symmetric tilt boundary", "note": "At the boundary a lone Ni vacancy's lowest route passes through antisites in r²SCAN. Those weren't sought systematically beside the guest, so the guest's barrier may be too high, and its values don't compare with that vacancy's.", "r²SCAN": -1.56, "PBEsol": -1.41, "RPBE": -1.14}], "agreement": {"margin": 0.05, "all methods": {"on_each_member's_sign": {"agree": 3, "disagree": 0}, "on_each_pair's_order": {"agree": 2, "disagree": 0, "too_close_to_tell": 1}}, "PBEsol against r²SCAN": {"on_each_member's_sign": {"agree": 3, "disagree": 0}, "on_each_pair's_order": {"agree": 3, "disagree": 0}, "mean_difference": 0.0933, "mean_absolute_difference_as_percent_of_the_mean_size": 12.8, "mean_absolute_difference_in_changes_between_members_as_percent_of_their_mean_size": 12.5}, "RPBE against r²SCAN": {"on_each_member's_sign": {"agree": 3, "disagree": 0}, "on_each_pair's_order": {"agree": 2, "disagree": 0, "too_close_to_tell": 1}, "mean_difference": 0.27, "mean_absolute_difference_as_percent_of_the_mean_size": 34.6, "mean_absolute_difference_in_changes_between_members_as_percent_of_their_mean_size": 27.3}}}]}